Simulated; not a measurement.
{"material": "Ia-3 Sc₂O₃(110) on Fm-3m BaO(100)", "family": "junctions of semiconductors and insulators", "design": {"substrate": "BaO", "film": "Sc2O3", "fit": 1}, "method": "One abrupt interface between two stoichiometric slabs in vacuum, at 0 K, with the film strained to the substrate. Indices are on the axes of each space group's standard setting. Each crystal was relaxed beforehand in r²SCAN+rVV10 in VASP. The learned potential PET-MAD ranked its faces and endings, and with D3 chose the arrangement, and but for magnetic metals and some other magnets set the film's thinning and inner displacements and each slab's far face, which DFT holds as they are. r²SCAN+rVV10 in our DFT code (PAW, 480 eV, dipole correction) relaxed up to 6 Å on each side of the interface, and the same atoms of each slab alone, for up to three pairs of endings. The values are those of the pair with the highest work of separation less the cost of its two cuts, which is the potential's less what the bare slabs gain in DFT. Band edges are those of the unstrained bulk crystals in HSE06, plus any spin–orbit shift from r²SCAN in VASP, lined up by the atoms' potentials in each slab's middle, and followed to the interface along any field there.", "check_against_measurements": {"summary": "The valence offsets were compared with published measurements on 103 pairs, whatever face was measured, and the conduction offsets on 40, many of them derived from measured gaps. They were 0.91 and 0.93 eV off (root mean square). Half of the valence offsets were within 0.38 eV, but 19 missed by over 1 eV, and the worst by 3.9 eV. Sorted afterwards, those with a face that is said to be made neutral by a partly filled plane, or with a warning of a field, did no better than predicting no change, and those with a gap of over 6 eV were about 1.2 eV off. The work and the dipole are unchecked. About a fifth of the library was added after this comparison: most of its magnets, ordered alloys and semimetals, every crystal of over 24 atoms, and those with Pr, Nd or a noble gas.", "properties": {"valence offset": {"bar": "missed, with a mean error in a change of 0.92 eV, against a bar of 0.35 and 1.76 for predicting no change", "least_change_taken_as_resolved": "0.95 eV"}, "conduction offset": {"bar": "missed, with a mean error in a change of 0.70 eV, against a bar of 0.35 and 1.42 for predicting no change", "least_change_taken_as_resolved": "0.95 eV"}}}, "known_limit": "Our DFT code often warns that a k-mesh, which is shifted off Γ, lacks the crystal's symmetry. For 107 bulk crystals with that warning, the HSE06 gaps were within 0.1 eV of VASP's. Its effect on the slabs is untested.", "warnings": ["Only those faces of Sc₂O₃ that have small cells were tried, so it may have one of lower energy.", "Nothing tests how far the two crystals would react in time, or whether this interface could be grown. Other faces, endings or oxygen contents can give very different values."], "substrate": {"formula": "BaO", "space_group": "Fm-3m", "lattice_lengths_A": [5.516, 5.516, 5.516], "face": "(100)", "cells_in_the_ending": 1, "outer_planes_before_relaxing": "BaO, BaO at 2.8 Å", "on_the_relaxed_bare_face": "each element's outermost atom lies at a depth of 0.0 Å for Ba and 0.1 Å for O", "hse06_gap_eV": 3.23, "r2scan_rvv10_gap_without_spin_orbit_coupling_eV": 2.27, "spin_orbit_coupling_included": true, "bare_ionisation_energy_eV": 4.07, "bare_electron_affinity_eV": 0.84}, "film": {"formula": "Sc2O3", "space_group": "Ia-3", "lattice_lengths_A": [9.841, 9.841, 9.841], "face": "(110)", "cells_in_the_ending": 1, "outer_planes_before_relaxing": "Sc₃O₃, ScO₃ at 0.4 Å, ScO₃ at 1.8 Å, Sc₃O₂ at 2.1 Å", "on_the_relaxed_bare_face": "each element's outermost atom lies at a depth of 0.0 Å for O and 0.2 Å for Sc", "note": "The lattice lengths are the unstrained crystal's, and the bare levels the strained film's.", "hse06_gap_eV": 5.69, "r2scan_rvv10_gap_without_spin_orbit_coupling_eV": 4.42, "spin_orbit_coupling_included": false, "bare_ionisation_energy_eV": 6.55, "bare_electron_affinity_eV": 0.86}, "fit": "2 cells of Sc₂O₃(110) on 9 of BaO(100), with [1-1-1] along [01-3], in 136.9 Å² and 366 atoms; the film is strained by +3.0% and −2.9% in the plane and +0.2% along its normal", "values": {"valence_offset_eV": -0.88, "conduction_offset_eV": 1.58, "work_of_separation_J_per_m2": 1.15, "shortest_distance_across_A": 2.02, "interface_dipole_eV": 1.6, "alignment": "straddling (type I), with the lower conduction edge in BaO and the higher valence edge in BaO"}, "standard_errors": {"work_of_separation_J_per_m2": 0.01, "valence_offset_eV": 0.17, "conduction_offset_eV": 0.17, "interface_dipole_eV": 0.11, "shortest_distance_across_A": 0.01}, "definitions": {"valence_offset_eV": "The film's valence edge less the substrate's.", "conduction_offset_eV": "The film's conduction edge less the substrate's.", "work_of_separation_J_per_m2": "The energy to part the interface into two relaxed slabs, with the film still strained.", "shortest_distance_across_A": "The shortest distance between an atom of the substrate and one of the film.", "interface_dipole_eV": "How far joining raises the film's levels against the substrate's, from where a common vacuum level puts them.", "standard_errors": "Rough allowances for tied endings, a field in a slab, charge in r²SCAN's bands or a semimetal's gap on the k-mesh. They aren't statistical, and leave out the method's own error."}, "search": ["the learned potential PET-MAD, with D3's dispersion, relaxed 32 placings of 2 pairs of endings, and has a work of separation of 1.22 J/m² for this one", "BaO ends, before relaxing and in one cell of its face, in BaO, BaO at 2.8 Å", "Sc₂O₃ ends, before relaxing and in one cell of its face, in Sc₃O₃, ScO₃ at 0.4 Å, ScO₃ at 1.8 Å, Sc₃O₂ at 2.1 Å"], "other_endings": ["in the same DFT with Sc₂O₃ ending in ScO₃, Sc₃O₂ at 0.4 Å, O at 0.6 Å, Sc₃O₃ at 2.0 Å, which ranks 0.01 J/m² behind: valence offset −1.22 eV, conduction offset +1.24 eV, dipole +1.38 eV and work of separation 1.13 J/m², with a bare ionisation energy of 6.67 eV for Sc₂O₃ and Sc–O nearest across (its joined cell's furthest atom, of Ba, moved 1.22 Å; less sure, for a rearranged joined cell)", "another pair of endings ties with the first, in this ranking or in the potential's alone, so its values could have come first"], "bonding": "shortest distance across 2.02 Å (Sc–O, the film's atom first); contacts within 1.17 times their covalent radii and 0.7 Å of both atoms' shortest: Sc–O 4.4 per nm² at 2.02–2.19 Å, O–Ba 8.0 per nm² at 2.46–3.02 Å, Sc–Ba 1.5 per nm² at 3.12–3.15 Å", "structure": {"cell_A": [[3.901, 7.801, 0.0], [-15.603, 3.901, 0.0], [0.0, 0.0, 51.84]], "symbols": "Ba O Ba O Ba O Ba O Ba O Ba O Ba O Ba O Ba O Ba O Ba O Ba O Ba O Ba O Ba O Ba O Ba O Ba O Ba O Ba O Ba O Ba O Ba O Ba O Ba O Ba O Ba O Ba O Ba O Ba O Ba O Ba O Ba O Ba O Ba O Ba O Ba O Ba O Ba O Ba O Ba O Ba O Ba O Ba O Ba O Ba O Ba O Ba O Ba O Ba O Ba O Ba O Ba O Ba O Ba O Ba O Ba O Ba O Ba O Ba O Ba O Ba O Ba O O Sc O O Sc Sc O Sc O O Sc O O O Sc Sc O O O Sc O Sc O O Sc Sc O Sc O O Sc O O O Sc Sc O O O Sc O Sc O O Sc Sc O Sc O O Sc O O O Sc Sc O O O Sc O Sc O O Sc Sc O Sc O O Sc O O O Sc Sc O O O Sc O Sc O O Sc Sc O Sc O O Sc O O O Sc Sc O O O Sc O Sc O O Sc Sc O Sc O O Sc O O O Sc Sc O O O Sc O Sc O O Sc Sc O Sc O O Sc O O O Sc Sc O O O Sc O Sc O O Sc Sc O Sc O O Sc O O O Sc Sc O O O Sc O Sc O O Sc Sc O Sc O O Sc O O O Sc Sc O O O Sc O Sc O O Sc Sc O Sc O O Sc O O O Sc Sc O O O Sc O Sc O O Sc Sc O Sc O O Sc O O O Sc Sc O O O Sc O Sc O O Sc Sc O Sc O O Sc O O O Sc Sc O O O Sc", "substrate_atoms": 126, "positions_from_the_learned_potential_A": [[-11.7, 7.8, 6.72], [-9.76, 5.84, 6.86], [-9.75, 5.85, 9.45], [-11.71, 7.81, 9.39], [-11.7, 7.8, 12.23], [-9.75, 5.85, 12.23], [-9.75, 5.85, 14.99], [-11.7, 7.8, 14.99], [-11.7, 7.8, 17.75], [-9.75, 5.85, 17.75], [-9.83, 5.96, 20.38], [-11.73, 7.97, 20.59], [-11.23, 3.98, 23.33], [-9.78, 6.1, 22.8], [-11.7, 11.7, 6.72], [-9.76, 9.74, 6.86], [-9.75, 9.76, 9.45], [-0.01, 0.0, 9.39], [3.9, 7.8, 12.23], [-9.75, 9.75, 12.23], [-9.75, 9.75, 14.99], [3.9, 7.8, 14.99], [0.0, 0.0, 17.75], [-9.75, 9.75, 17.75], [-9.74, 9.92, 20.65], [0.0, 0.07, 20.68], [-11.35, 7.98, 23.54], [-9.53, 10.42, 23.52], [-7.8, 7.8, 6.72], [-5.86, 5.84, 6.86], [-5.85, 5.85, 9.45], [-7.81, 7.81, 9.39], [-7.8, 7.8, 12.23], [-5.85, 5.85, 12.23], [-5.85, 5.85, 14.99], [-7.8, 7.8, 14.99], [-7.8, 7.8, 17.75], [-5.85, 5.85, 17.75], [-5.89, 5.77, 20.39], [-7.82, 7.8, 20.51], [-7.89, 3.71, 23.02], [-6.1, 5.65, 22.95], [-11.7, 3.9, 6.72], [-5.86, 9.74, 6.86], [-5.85, 9.76, 9.45], [-11.71, 3.9, 9.39], [-11.7, 3.9, 12.23], [-5.85, 9.75, 12.23], [-5.85, 9.75, 14.99], [-11.7, 3.9, 14.99], [-11.7, 3.9, 17.75], [-5.85, 9.75, 17.75], [-5.95, 9.74, 20.35], [-11.77, 3.98, 20.45], [-7.8, 7.66, 23.15], [-5.83, 9.68, 22.77], [-3.9, 7.8, 6.72], [-1.96, 5.84, 6.86], [-1.95, 5.85, 9.45], [-3.91, 7.81, 9.39], [-3.9, 7.8, 12.23], [-1.95, 5.85, 12.23], [-1.95, 5.85, 14.99], [-3.9, 7.8, 14.99], [-3.9, 7.8, 17.75], [-1.95, 5.85, 17.75], [-1.98, 5.77, 20.64], [-3.84, 7.69, 20.47], [-4.23, 3.71, 23.22], [-2.5, 5.57, 23.58], [-7.8, 3.9, 6.72], [-5.86, 1.94, 6.86], [-5.85, 1.95, 9.45], [-7.81, 3.9, 9.39], [-7.8, 3.9, 12.23], [-5.85, 1.95, 12.23], [-5.85, 1.95, 14.99], [-7.8, 3.9, 14.99], [-7.8, 3.9, 17.75], [-5.85, 1.95, 17.75], [-5.88, 1.79, 20.42], [-7.72, 3.76, 20.49], [-4.34, 7.61, 23.17], [-6.19, 1.56, 23.73], [-0.0, 3.9, 6.72], [-13.66, 5.84, 6.86], [-13.65, 5.85, 9.45], [-0.01, 3.9, 9.39], [-0.0, 3.9, 12.23], [-13.65, 5.85, 12.23], [-13.65, 5.85, 14.99], [-0.0, 3.9, 14.99], [-0.0, 3.9, 17.75], [-13.65, 5.85, 17.75], [-13.57, 5.95, 20.76], [0.01, 3.92, 20.64], [0.01, 0.17, 23.55], [-13.31, 6.21, 23.62], [-0.0, 7.8, 6.72], [1.95, 5.84, 6.86], [1.95, 5.85, 9.45], [-0.01, 7.81, 9.39], [-0.0, 7.8, 12.23], [1.95, 5.85, 12.23], [1.95, 5.85, 14.99], [-0.0, 7.8, 14.99], [-0.0, 7.8, 17.75], [1.95, 5.85, 17.75], [1.97, 5.88, 20.64], [-0.01, 7.8, 20.68], [-0.02, 4.01, 23.66], [2.07, 6.0, 23.74], [-3.9, 3.9, 6.72], [-1.96, 1.94, 6.86], [-1.95, 1.95, 9.45], [-3.91, 3.9, 9.39], [-3.9, 3.9, 12.23], [-1.95, 1.95, 12.23], [-1.95, 1.95, 14.99], [-3.9, 3.9, 14.99], [-3.9, 3.9, 17.75], [-1.95, 1.95, 17.75], [-1.9, 1.96, 20.58], [-3.87, 3.79, 20.47], [-0.08, 7.87, 23.59], [-1.86, 2.1, 23.73], [-1.36, 5.67, 45.12], [-4.7, 2.75, 44.86], [-1.93, 8.86, 45.03], [-0.3, 2.39, 44.93], [-5.28, 6.49, 44.69], [-0.42, 7.42, 44.69], [-4.18, 4.76, 44.86], [0.05, 4.34, 44.54], [1.18, 6.16, 44.56], [-3.23, 1.54, 44.54], [-2.64, 5.48, 43.53], [3.15, 7.93, 43.32], [-5.73, 2.97, 43.2], [-4.03, 7.05, 43.25], [-2.72, 8.77, 43.12], [-1.74, 1.98, 43.22], [1.44, 4.02, 42.96], [-1.33, 7.19, 42.91], [-1.29, 4.03, 43.0], [2.26, 6.02, 42.88], [-3.23, 1.69, 41.73], [-5.23, 6.22, 41.6], [-3.62, 4.86, 41.67], [0.77, 6.09, 41.42], [-4.76, 3.09, 41.35], [0.11, 4.05, 41.37], [-0.56, 2.02, 41.35], [-0.4, 7.74, 41.11], [-2.01, 9.1, 41.1], [-6.29, 4.51, 41.05], [-2.09, 2.08, 39.91], [1.5, 4.08, 39.81], [-4.33, 6.76, 39.82], [-1.2, 4.08, 39.75], [-2.91, 5.2, 39.67], [1.98, 6.15, 39.64], [-1.59, 6.88, 39.56], [-3.81, 3.2, 39.5], [0.97, 7.98, 39.47], [-3.03, 8.42, 39.4], [-12.13, 10.49, 38.23], [0.13, 3.82, 38.15], [-1.02, 1.93, 38.15], [-1.6, 9.17, 38.01], [-0.37, 7.47, 37.91], [-5.25, 6.49, 37.91], [0.86, 5.77, 37.81], [-4.77, 3.31, 37.67], [-3.62, 5.2, 37.68], [-4.21, 8.34, 37.59], [2.29, 6.51, 36.42], [-1.71, 6.95, 36.35], [-0.83, 3.94, 36.32], [0.85, 8.06, 36.26], [-1.73, 1.94, 36.16], [-2.72, 8.79, 36.18], [-3.43, 3.05, 36.07], [-0.31, 0.38, 36.0], [-6.14, 3.05, 36.01], [-2.55, 5.06, 35.91], [-13.96, 6.56, 34.75], [-0.34, 7.21, 34.69], [1.27, 5.85, 34.69], [-4.08, 5.11, 34.48], [0.12, 4.06, 34.43], [-4.76, 3.08, 34.43], [-1.54, 8.85, 34.38], [-15.03, 4.8, 34.16], [-1.03, 2.27, 34.16], [-1.41, 5.46, 34.1], [-3.07, 8.91, 32.93], [-3.37, 3.11, 32.84], [0.54, 7.73, 32.85], [-6.08, 3.11, 32.78], [1.96, 6.17, 32.69], [-2.9, 5.18, 32.67], [3.28, 7.85, 32.59], [1.07, 4.17, 32.53], [-3.9, 7.01, 32.5], [-2.05, 1.6, 32.43], [-1.41, 5.62, 31.26], [-4.74, 2.85, 31.18], [-1.99, 8.76, 31.18], [-0.63, 2.35, 31.04], [-5.25, 6.49, 30.94], [-0.37, 7.47, 30.94], [-4.01, 4.79, 30.84], [0.1, 4.29, 30.7], [1.25, 6.18, 30.7], [-3.23, 1.52, 30.62], [-2.56, 5.58, 29.47], [3.13, 7.89, 29.36], [-5.72, 3.03, 29.4], [-4.0, 7.15, 29.34], [-2.69, 8.83, 29.21], [-1.72, 1.99, 29.21], [1.42, 4.0, 29.14], [-1.26, 7.26, 29.03], [-1.28, 4.03, 29.07], [2.28, 5.99, 28.98], [-3.19, 1.83, 27.8], [-5.06, 6.4, 27.69], [-3.52, 5.04, 27.71], [0.75, 6.05, 27.56], [-4.61, 3.26, 27.49], [0.08, 4.01, 27.45], [-0.51, 2.02, 27.4], [-0.27, 7.83, 27.27], [-5.82, 1.49, 27.28], [-6.18, 4.63, 27.17], [-2.14, 2.23, 25.87], [1.48, 4.01, 25.87], [-4.09, 7.11, 25.93], [-1.24, 4.15, 25.92], [-2.65, 5.54, 25.66], [1.91, 6.05, 25.82], [-1.4, 7.17, 25.72], [-3.83, 3.35, 25.62], [1.28, 8.0, 25.74], [-2.86, 8.76, 25.64], [-11.11, 3.72, 45.12], [-10.55, 8.6, 44.86], [-11.68, 6.91, 45.03], [-6.15, 8.24, 44.93], [-15.03, 4.54, 44.69], [-10.17, 5.47, 44.69], [-10.03, 10.61, 44.86], [-5.8, 10.19, 44.54], [-8.57, 4.21, 44.56], [-9.08, 7.39, 44.54], [-12.39, 3.53, 43.53], [-6.6, 5.98, 43.32], [-11.59, 8.82, 43.2], [-13.78, 5.1, 43.25], [-12.47, 6.82, 43.12], [-7.59, 7.83, 43.22], [-4.41, 9.87, 42.96], [-11.09, 5.24, 42.91], [-7.14, 9.88, 43.0], [-7.49, 4.07, 42.88], [-9.08, 7.54, 41.73], [-14.98, 4.27, 41.6], [-9.47, 10.71, 41.67], [-8.98, 4.14, 41.42], [-10.61, 8.94, 41.35], [-5.74, 9.9, 41.37], [-6.41, 7.88, 41.35], [-10.16, 5.79, 41.11], [-11.76, 7.15, 41.1], [-12.15, 10.36, 41.05], [-7.95, 7.93, 39.91], [-8.25, 2.13, 39.81], [-14.09, 4.8, 39.82], [-7.06, 9.93, 39.75], [-12.66, 3.25, 39.67], [-7.77, 4.2, 39.64], [-11.35, 4.93, 39.56], [-9.66, 9.05, 39.5], [-8.78, 6.03, 39.47], [-12.78, 6.47, 39.4], [-6.28, 4.64, 38.23], [-5.72, 9.68, 38.15], [-6.87, 7.78, 38.15], [-11.35, 7.22, 38.01], [-10.12, 5.52, 37.91], [-15.0, 4.54, 37.91], [-8.89, 3.82, 37.81], [-10.62, 9.16, 37.67], [-9.47, 11.06, 37.68], [-13.96, 6.39, 37.59], [-7.47, 4.56, 36.42], [-11.46, 5.0, 36.35], [-6.69, 9.79, 36.32], [-8.9, 6.11, 36.26], [-7.58, 7.79, 36.16], [-12.47, 6.84, 36.18], [-9.28, 8.9, 36.07], [-6.16, 6.23, 36.0], [-12.0, 8.9, 36.01], [-12.3, 3.11, 35.91], [-4.21, 8.51, 34.75], [-10.09, 5.26, 34.69], [-8.48, 3.9, 34.69], [-9.93, 10.96, 34.48], [-5.73, 9.91, 34.43], [-10.61, 8.93, 34.43], [-11.29, 6.9, 34.38], [-5.27, 6.75, 34.16], [-6.88, 8.12, 34.16], [-11.16, 3.51, 34.1], [-12.82, 6.96, 32.93], [-9.22, 8.96, 32.84], [-9.21, 5.78, 32.85], [-11.93, 8.96, 32.78], [-7.79, 4.22, 32.69], [-12.65, 3.23, 32.67], [-6.47, 5.9, 32.59], [-8.68, 2.22, 32.53], [-13.66, 5.06, 32.5], [-7.9, 7.45, 32.43], [-11.16, 3.67, 31.26], [-10.59, 8.7, 31.18], [-11.75, 6.81, 31.18], [-6.48, 8.2, 31.04], [-15.0, 4.54, 30.94], [-10.12, 5.52, 30.94], [-9.86, 10.64, 30.84], [-5.75, 10.14, 30.7], [-8.5, 4.23, 30.7], [-9.08, 7.37, 30.62], [-12.37, 3.54, 29.42], [-6.55, 6.01, 29.41], [-11.63, 8.78, 29.39], [-13.81, 5.09, 29.25], [-12.51, 6.76, 29.23], [-7.57, 7.81, 29.28], [-8.31, 2.1, 29.05], [-11.08, 5.21, 29.03], [-7.12, 9.89, 29.01], [-7.38, 4.12, 29.05], [-9.15, 7.41, 27.92], [-15.06, 4.19, 27.72], [-9.58, 10.57, 27.76], [-8.97, 4.19, 27.59], [-10.72, 8.8, 27.54], [-5.83, 9.89, 27.3], [-6.42, 7.89, 27.47], [-10.36, 5.66, 27.15], [-11.89, 7.05, 27.21], [-12.18, 10.21, 27.07], [-8.11, 7.83, 26.29], [-8.23, 2.41, 25.74], [-14.35, 4.49, 25.8], [-7.32, 9.7, 25.82], [-9.09, 10.65, 25.66], [-7.74, 4.33, 26.09], [-11.61, 4.74, 25.83], [-9.87, 8.72, 25.67], [-8.53, 6.02, 25.5], [-13.18, 6.09, 25.63]], "relaxed_positions_A": [[-11.7, 7.8, 6.72], [-9.76, 5.84, 6.86], [-9.75, 5.85, 9.45], [-11.71, 7.81, 9.39], [-11.7, 7.8, 12.23], [-9.75, 5.85, 12.23], [-9.75, 5.85, 14.99], [-11.7, 7.8, 14.99], [-11.7, 7.8, 17.75], [-9.75, 5.85, 17.75], [-9.82, 5.96, 20.39], [-11.73, 7.98, 20.55], [-11.25, 4.01, 23.29], [-9.82, 6.15, 22.8], [-11.7, 11.7, 6.72], [-9.76, 9.74, 6.86], [-9.75, 9.76, 9.45], [-0.01, 0.0, 9.39], [3.9, 7.8, 12.23], [-9.75, 9.75, 12.23], [-9.75, 9.75, 14.99], [3.9, 7.8, 14.99], [0.0, 0.0, 17.75], [-9.75, 9.75, 17.75], [-9.75, 9.9, 20.65], [0.01, 0.07, 20.67], [-11.36, 8.02, 23.57], [-9.53, 10.41, 23.51], [-7.8, 7.8, 6.72], [-5.86, 5.84, 6.86], [-5.85, 5.85, 9.45], [-7.81, 7.81, 9.39], [-7.8, 7.8, 12.23], [-5.85, 5.85, 12.23], [-5.85, 5.85, 14.99], [-7.8, 7.8, 14.99], [-7.8, 7.8, 17.75], [-5.85, 5.85, 17.75], [-5.9, 5.77, 20.4], [-7.82, 7.79, 20.51], [-7.88, 3.67, 23.04], [-6.09, 5.62, 22.94], [-11.7, 3.9, 6.72], [-5.86, 9.74, 6.86], [-5.85, 9.76, 9.45], [-11.71, 3.9, 9.39], [-11.7, 3.9, 12.23], [-5.85, 9.75, 12.23], [-5.85, 9.75, 14.99], [-11.7, 3.9, 14.99], [-11.7, 3.9, 17.75], [-5.85, 9.75, 17.75], [-5.95, 9.74, 20.35], [-11.76, 3.98, 20.45], [-7.8, 7.67, 23.17], [-5.83, 9.68, 22.76], [-3.9, 7.8, 6.72], [-1.96, 5.84, 6.86], [-1.95, 5.85, 9.45], [-3.91, 7.81, 9.39], [-3.9, 7.8, 12.23], [-1.95, 5.85, 12.23], [-1.95, 5.85, 14.99], [-3.9, 7.8, 14.99], [-3.9, 7.8, 17.75], [-1.95, 5.85, 17.75], [-1.98, 5.77, 20.64], [-3.83, 7.68, 20.46], [-4.21, 3.69, 23.2], [-2.5, 5.57, 23.56], [-7.8, 3.9, 6.72], [-5.86, 1.94, 6.86], [-5.85, 1.95, 9.45], [-7.81, 3.9, 9.39], [-7.8, 3.9, 12.23], [-5.85, 1.95, 12.23], [-5.85, 1.95, 14.99], [-7.8, 3.9, 14.99], [-7.8, 3.9, 17.75], [-5.85, 1.95, 17.75], [-5.88, 1.8, 20.43], [-7.72, 3.75, 20.49], [-4.34, 7.59, 23.16], [-6.2, 1.56, 23.72], [-0.0, 3.9, 6.72], [-13.66, 5.84, 6.86], [-13.65, 5.85, 9.45], [-0.01, 3.9, 9.39], [0.0, 3.9, 12.23], [-13.65, 5.85, 12.23], [-13.65, 5.85, 14.99], [0.0, 3.9, 14.99], [0.0, 3.9, 17.75], [-13.65, 5.85, 17.75], [-13.57, 5.95, 20.76], [0.01, 3.92, 20.63], [0.01, 0.19, 23.54], [-13.32, 6.19, 23.6], [-0.0, 7.8, 6.72], [1.95, 5.84, 6.86], [1.95, 5.85, 9.45], [-0.01, 7.81, 9.39], [0.0, 7.8, 12.23], [1.95, 5.85, 12.23], [1.95, 5.85, 14.99], [0.0, 7.8, 14.99], [0.0, 7.8, 17.75], [1.95, 5.85, 17.75], [1.96, 5.87, 20.65], [-0.0, 7.8, 20.67], [-0.01, 4.02, 23.65], [2.06, 6.01, 23.72], [-3.9, 3.9, 6.72], [-1.96, 1.94, 6.86], [-1.95, 1.95, 9.45], [-3.91, 3.9, 9.39], [-3.9, 3.9, 12.23], [-1.95, 1.95, 12.23], [-1.95, 1.95, 14.99], [-3.9, 3.9, 14.99], [-3.9, 3.9, 17.75], [-1.95, 1.95, 17.75], [-1.9, 1.95, 20.59], [-3.87, 3.78, 20.45], [-0.09, 7.85, 23.58], [-1.86, 2.1, 23.72], [-1.36, 5.67, 45.12], [-4.7, 2.75, 44.86], [-1.93, 8.86, 45.04], [-0.3, 2.39, 44.94], [-5.28, 6.49, 44.69], [-0.42, 7.42, 44.7], [-4.18, 4.76, 44.87], [0.05, 4.34, 44.54], [1.19, 6.16, 44.57], [-3.23, 1.54, 44.55], [-2.64, 5.48, 43.54], [3.16, 7.93, 43.32], [-5.73, 2.97, 43.2], [-4.03, 7.05, 43.25], [-2.72, 8.77, 43.13], [-1.74, 1.98, 43.23], [1.44, 4.02, 42.97], [-1.33, 7.19, 42.92], [-1.29, 4.03, 43.0], [2.26, 6.02, 42.89], [-3.22, 1.69, 41.73], [-5.23, 6.22, 41.61], [-3.62, 4.86, 41.67], [0.78, 6.09, 41.43], [-4.76, 3.09, 41.35], [0.11, 4.05, 41.37], [-0.56, 2.02, 41.36], [-0.4, 7.74, 41.11], [-2.01, 9.1, 41.1], [-6.29, 4.51, 41.05], [-2.09, 2.08, 39.91], [1.5, 4.08, 39.82], [-4.33, 6.76, 39.83], [-1.2, 4.08, 39.76], [-2.91, 5.2, 39.67], [1.98, 6.15, 39.65], [-1.59, 6.88, 39.57], [-3.81, 3.2, 39.51], [0.97, 7.98, 39.48], [-3.03, 8.42, 39.41], [-12.13, 10.49, 38.24], [0.14, 3.83, 38.16], [-1.02, 1.93, 38.15], [-1.6, 9.17, 38.02], [-0.37, 7.47, 37.92], [-5.25, 6.49, 37.92], [0.86, 5.77, 37.82], [-4.77, 3.31, 37.67], [-3.62, 5.2, 37.68], [-4.21, 8.35, 37.6], [2.29, 6.52, 36.42], [-1.71, 6.95, 36.36], [-0.83, 3.94, 36.32], [0.86, 8.06, 36.27], [-1.72, 1.94, 36.16], [-2.72, 8.79, 36.18], [-3.43, 3.05, 36.07], [-0.31, 0.38, 36.0], [-6.14, 3.05, 36.01], [-2.54, 5.06, 35.92], [-13.96, 6.56, 34.76], [-0.34, 7.21, 34.69], [1.27, 5.85, 34.7], [-4.08, 5.11, 34.48], [0.12, 4.06, 34.43], [-4.76, 3.08, 34.43], [-1.54, 8.85, 34.38], [-15.03, 4.8, 34.17], [-1.03, 2.27, 34.16], [-1.41, 5.46, 34.1], [-3.07, 8.91, 32.94], [-3.37, 3.11, 32.85], [0.54, 7.73, 32.86], [-6.08, 3.11, 32.79], [1.96, 6.18, 32.7], [-2.9, 5.18, 32.68], [3.28, 7.85, 32.6], [1.07, 4.18, 32.54], [-3.9, 7.01, 32.5], [-2.05, 1.6, 32.44], [-1.41, 5.62, 31.26], [-4.74, 2.85, 31.19], [-1.99, 8.76, 31.18], [-0.63, 2.35, 31.04], [-5.25, 6.49, 30.95], [-0.37, 7.47, 30.94], [-4.01, 4.79, 30.85], [0.1, 4.29, 30.7], [1.25, 6.18, 30.71], [-3.23, 1.52, 30.63], [-2.56, 5.59, 29.46], [3.13, 7.89, 29.37], [-5.71, 3.03, 29.4], [-4.0, 7.15, 29.34], [-2.69, 8.83, 29.21], [-1.72, 1.99, 29.2], [1.42, 4.0, 29.14], [-1.25, 7.26, 29.04], [-1.28, 4.03, 29.07], [2.28, 5.99, 28.98], [-3.18, 1.83, 27.79], [-5.07, 6.39, 27.69], [-3.52, 5.04, 27.71], [0.75, 6.06, 27.55], [-4.61, 3.26, 27.49], [0.09, 4.02, 27.44], [-0.51, 2.02, 27.4], [-0.27, 7.83, 27.26], [-5.81, 1.48, 27.28], [-6.18, 4.62, 27.17], [-2.14, 2.23, 25.87], [1.49, 4.01, 25.86], [-4.11, 7.1, 25.92], [-1.24, 4.15, 25.92], [-2.67, 5.52, 25.66], [1.91, 6.06, 25.82], [-1.41, 7.16, 25.72], [-3.83, 3.37, 25.61], [1.27, 8.0, 25.74], [-2.86, 8.74, 25.64], [-11.11, 3.72, 45.12], [-10.55, 8.6, 44.86], [-11.68, 6.91, 45.04], [-6.15, 8.24, 44.94], [-15.03, 4.54, 44.69], [-10.17, 5.47, 44.7], [-10.03, 10.61, 44.87], [-5.8, 10.19, 44.54], [-8.57, 4.21, 44.57], [-9.08, 7.39, 44.55], [-12.39, 3.53, 43.54], [-6.6, 5.98, 43.32], [-11.59, 8.82, 43.2], [-13.78, 5.1, 43.25], [-12.47, 6.82, 43.13], [-7.59, 7.83, 43.23], [-4.41, 9.87, 42.97], [-11.09, 5.24, 42.92], [-7.14, 9.88, 43.0], [-7.49, 4.07, 42.89], [-9.08, 7.54, 41.73], [-14.98, 4.27, 41.61], [-9.47, 10.71, 41.67], [-8.98, 4.14, 41.43], [-10.61, 8.94, 41.35], [-5.74, 9.9, 41.37], [-6.41, 7.88, 41.36], [-10.16, 5.79, 41.11], [-11.76, 7.15, 41.1], [-12.15, 10.36, 41.05], [-7.94, 7.93, 39.91], [-8.25, 2.13, 39.82], [-14.08, 4.81, 39.83], [-7.06, 9.93, 39.76], [-12.66, 3.25, 39.67], [-7.77, 4.2, 39.65], [-11.35, 4.93, 39.57], [-9.66, 9.05, 39.51], [-8.78, 6.03, 39.48], [-12.78, 6.47, 39.41], [-6.28, 4.64, 38.24], [-5.72, 9.68, 38.16], [-6.87, 7.78, 38.15], [-11.35, 7.22, 38.02], [-10.12, 5.52, 37.92], [-15.0, 4.54, 37.92], [-8.89, 3.82, 37.82], [-10.62, 9.16, 37.67], [-9.47, 11.06, 37.68], [-13.96, 6.39, 37.6], [-7.47, 4.56, 36.42], [-11.46, 5.0, 36.36], [-6.68, 9.79, 36.32], [-8.9, 6.11, 36.27], [-7.58, 7.79, 36.16], [-12.47, 6.84, 36.18], [-9.28, 8.9, 36.07], [-6.16, 6.23, 36.0], [-12.0, 8.91, 36.01], [-12.3, 3.11, 35.92], [-4.21, 8.51, 34.76], [-10.09, 5.26, 34.69], [-8.48, 3.9, 34.7], [-9.93, 10.96, 34.48], [-5.73, 9.91, 34.43], [-10.61, 8.93, 34.43], [-11.29, 6.9, 34.38], [-5.27, 6.75, 34.17], [-6.88, 8.12, 34.16], [-11.16, 3.51, 34.1], [-12.82, 6.96, 32.94], [-9.22, 8.96, 32.85], [-9.21, 5.78, 32.86], [-11.93, 8.96, 32.79], [-7.79, 4.22, 32.7], [-12.65, 3.23, 32.68], [-6.47, 5.9, 32.6], [-8.68, 2.22, 32.54], [-13.66, 5.06, 32.5], [-7.9, 7.45, 32.44], [-11.16, 3.67, 31.26], [-10.59, 8.7, 31.19], [-11.74, 6.81, 31.18], [-6.48, 8.2, 31.04], [-15.0, 4.54, 30.95], [-10.12, 5.52, 30.94], [-9.86, 10.64, 30.85], [-5.75, 10.14, 30.7], [-8.5, 4.23, 30.71], [-9.08, 7.37, 30.63], [-12.37, 3.54, 29.42], [-6.55, 6.01, 29.41], [-11.62, 8.78, 29.4], [-13.82, 5.09, 29.25], [-12.51, 6.76, 29.22], [-7.57, 7.81, 29.28], [-8.31, 2.1, 29.06], [-11.08, 5.21, 29.03], [-7.12, 9.89, 29.01], [-7.39, 4.11, 29.05], [-9.15, 7.42, 27.92], [-15.06, 4.19, 27.72], [-9.57, 10.57, 27.76], [-8.97, 4.2, 27.6], [-10.71, 8.8, 27.54], [-5.82, 9.9, 27.29], [-6.41, 7.89, 27.48], [-10.36, 5.67, 27.16], [-11.89, 7.05, 27.21], [-12.17, 10.21, 27.07], [-8.1, 7.83, 26.3], [-8.22, 2.4, 25.76], [-14.35, 4.49, 25.8], [-7.31, 9.7, 25.83], [-9.08, 10.65, 25.65], [-7.75, 4.33, 26.09], [-11.6, 4.75, 25.8], [-9.86, 8.72, 25.67], [-8.5, 6.04, 25.5], [-13.17, 6.09, 25.61]], "largest_force_eV_per_A": 0.049}, "run_times": ["structure search with the learned potential PET-MAD and D3 (366 atoms): 1,100 s on 16 vCPUs (AMD EPYC).", "r²SCAN+rVV10 potentials and edges of a bulk crystal in our DFT code, 2 runs (2 to 40 atoms): 4 to 10 s each on 16 vCPUs (AMD EPYC, Intel Xeon).", "HSE06 band edges of a bulk crystal in our DFT code (2 atoms): 5 s on 16 vCPUs (AMD EPYC).", "HSE06 band edges of a bulk crystal in our DFT code (40 atoms): 41 s on 60 vCPUs (AMD EPYC).", "r²SCAN+rVV10 relaxation of a slab in our DFT code, 5 runs (126 to 366 atoms): 168 to 1,959 s each on 16 vCPUs (AMD EPYC, Intel Xeon).", "r²SCAN+rVV10 single point of a slab in our DFT code, 2 runs (366 atoms): 553 to 570 s each on 60 vCPUs (Intel Xeon).", "r²SCAN+rVV10 single point of a slab in our DFT code, 3 runs (126 to 240 atoms): 359 to 482 s each on 16 vCPUs (AMD EPYC, Intel Xeon)."]}